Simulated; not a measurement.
{"title": "Ordered monolayers of R–COOH (R = ethyl) on bare Ir(111)", "method": "Plane-wave PAW DFT in VASP 6.6.1, at 0 K with no vibrations. rev-vdW-DF2 relaxed the structures, and r²SCAN+rVV10, optB88-vdW and BEEF-vdW are single points on those. The three vdW-DFs use VASP's recommended PAW datasets at 500 eV, and r²SCAN+rVV10 harder ones at 600 eV. The single points have real-space projectors, a dipole correction and on a metal a finer mesh of k-points than the relaxations. Smearing is Gaussian, of 0.15 eV on a metal and otherwise 0.03, and energies are extrapolated to none. At each density, rigid molecules with extended chains were packed from random starts, the learned potential PET-MAD-S with D3 relaxed and varied the best of those, and DFT relaxed the lowest few. The free molecule is the lowest of up to four conformers, with its chain extended.", "known_errors": "This kind of calculation missed our marks against measured monolayers, each of which was compared at its measured density, or else at the one with the lowest energy per molecule. For 33 layers the change of work function was off by 0.5 to 0.6 eV (69 to 87%, by the functional), mostly too negative, which is about as poor as guessing one value. Only 8 of those were measured from a clean face, and there rev-vdW-DF2 was off by 0.4 eV (56%). The tilts of 22 were off by 23° (109%), mostly too large. The thicknesses of 13 were off by 18%, and the densities of 18 by 19%, both mostly too small. The energies are unchecked. A second, harder search of 55 random layers found a packing over 0.1 eV lower for 3 of them, by up to 0.3 eV (16%). It moved their changes of work function, which depend strongly on the packing, by about 0.14 eV (12%) on average, and by up to 1.6 eV. Finer k-points moved 16 layers' energies by at most 0.02 eV (0.3% on average). The layer is a perfect crystal with at most three molecules in its cell, on a flat face. So small a cell can space the heads unevenly, which overstates a layer's crowding. A real layer has disordered chains, domains and pinholes, and may rebuild the face, as thiolates do on Cu, Ag and Au by binding adatoms. The search started from the stated form of the head, with acidic protons free to move, so another form may be lower. No barrier to forming the layer, or to its falling apart, was calculated. The energies leave out the entropy that a gas loses on binding, and any solvent, so they don't by themselves say which density forms. ", "face": {"name": "bare Ir(111)", "made": "The slab was cut from the bulk crystal, with 4 atomic layers. The lowest 2 are held at the bulk's places. It keeps the lattice constants of r²SCAN+rVV10, and was relaxed again in each layer's own cell."}, "molecule": {"formula": "C₃H₆O₂", "smiles": "OC(=O)CC", "R": "ethyl"}, "equation": "R–COOH → RCOO* + ½ H₂", "notation": "* marks what is on the face, and a negative energy is downhill from the clean face and the gas. A tilt is from the face's normal, and the thickness runs from the clean face's highest atom to each molecule's highest, both other than H, and is averaged over the cell's molecules. The change of work function is that of the vacuum level over the face, against that under the slab.", "layers": [{"molecules_per_nm²": 5.24, "area_per_molecule_Å²": 19.1, "molecules_in_the_cell": 1, "k_points": "10×10", "energy_per_area_in_rev-vdW-DF2_eV_per_nm²": -5.0, "change_of_work_function_eV": {"rev-vdW-DF2": -2.29, "r²SCAN+rVV10": -2.27, "optB88-vdW": -2.23, "BEEF-vdW": -2.11}, "work_function_of_the_clean_slab_eV": {"rev-vdW-DF2": 5.79, "r²SCAN+rVV10": 5.64, "optB88-vdW": 5.77, "BEEF-vdW": 5.72}, "thickness_Å": 4.3, "each_molecule's_bonds_to_the_face_Å": ["O–Ir 2.11, O–Ir 2.11"], "packings_relaxed_with_the_potential": 55, "DFT's_other_packings_above_it_eV_per_molecule": [0.08]}, {"molecules_per_nm²": 4.49, "area_per_molecule_Å²": 22.3, "molecules_in_the_cell": 2, "k_points": "5×9", "energy_per_area_in_rev-vdW-DF2_eV_per_nm²": -4.4, "change_of_work_function_eV": {"rev-vdW-DF2": -2.16, "r²SCAN+rVV10": -2.14, "optB88-vdW": -2.1, "BEEF-vdW": -1.98}, "work_function_of_the_clean_slab_eV": {"rev-vdW-DF2": 5.79, "r²SCAN+rVV10": 5.64, "optB88-vdW": 5.77, "BEEF-vdW": 5.72}, "thickness_Å": 4.5, "each_molecule's_bonds_to_the_face_Å": ["O–Ir 2.11, O–Ir 2.11", "O–Ir 2.10, O–Ir 2.11"], "packings_relaxed_with_the_potential": 80, "DFT's_other_packings_above_it_eV_per_molecule": [0.06, 0.1]}, {"molecules_per_nm²": 3.93, "area_per_molecule_Å²": 25.5, "molecules_in_the_cell": 1, "k_points": "8×9", "energy_per_area_in_rev-vdW-DF2_eV_per_nm²": -3.6, "change_of_work_function_eV": {"rev-vdW-DF2": -2.03, "r²SCAN+rVV10": -2.03, "optB88-vdW": -1.98, "BEEF-vdW": -1.85}, "work_function_of_the_clean_slab_eV": {"rev-vdW-DF2": 5.78, "r²SCAN+rVV10": 5.64, "optB88-vdW": 5.77, "BEEF-vdW": 5.71}, "thickness_Å": 4.3, "each_molecule's_bonds_to_the_face_Å": ["O–Ir 2.11, O–Ir 2.12"], "packings_relaxed_with_the_potential": 59, "DFT's_other_packings_above_it_eV_per_molecule": [0.01, 0.04]}], "between_the_densities": {"molecules_per_nm²_with_the_lowest_energy_per_molecule": {"rev-vdW-DF2": 4.49, "r²SCAN+rVV10": 4.49, "optB88-vdW": 4.49, "BEEF-vdW": 4.49}, "one_density_is_within_0.05_eV_of_the_lowest_in_every_method": true, "energy_of_each_added_molecule_eV": {"from 3.93 to 4.49 per nm²": {"rev-vdW-DF2": -1.6, "r²SCAN+rVV10": -1.9, "optB88-vdW": -1.7, "BEEF-vdW": -0.7}, "from 4.49 to 5.24 per nm²": {"rev-vdW-DF2": -0.7, "r²SCAN+rVV10": -1.0, "optB88-vdW": -0.9, "BEEF-vdW": -0.2}}, "note": "An added molecule's energy is a small difference between two layers, which magnifies their errors several times."}, "structure_of_one_layer": {"molecules_per_nm²": 4.49, "cell_Å": [[-9.488, -2.348, 0.0], [0.0, -4.695, 0.0], [0.0, 0.0, 30.0]], "atoms_Å": ["Ir -2.71 -3.13 1.00 held", "Ir -1.36 -3.91 3.21 held", "Ir -0.01 -4.70 5.47", "Ir -8.10 -3.12 7.66", "Ir 0.00 -3.13 1.00 held", "Ir -8.13 -6.26 3.21 held", "Ir -6.79 -2.35 5.42", "Ir -5.42 -3.13 7.59", "Ir -1.36 -0.78 1.00 held", "Ir 0.00 -1.57 3.21 held", "Ir -8.15 -4.68 5.45", "Ir -6.73 -5.46 7.58", "Ir -6.78 -5.48 1.00 held", "Ir -5.42 -1.57 3.21 held", "Ir -4.05 -2.35 5.41", "Ir -2.74 -3.12 7.66", "Ir -8.13 -3.13 1.00 held", "Ir -6.78 -3.91 3.21 held", "Ir -5.42 -4.69 5.39", "Ir -4.12 -5.46 7.58", "Ir -5.42 -3.13 1.00 held", "Ir -4.07 -3.91 3.21 held", "Ir -2.70 -4.69 5.45", "Ir -1.39 -0.80 7.66", "Ir -4.07 -5.48 1.00 held", "Ir -2.71 -1.57 3.21 held", "Ir -1.35 -2.35 5.47", "Ir 0.03 -3.14 7.66", "O -1.61 -0.92 9.76", "C -2.33 -1.82 10.31", "O -2.78 -2.88 9.75", "C -2.83 -1.55 11.71", "C -4.22 -0.90 11.60", "H -2.13 -0.89 12.23", "H -2.90 -2.50 12.26", "H -4.62 -0.69 12.61", "H -4.17 0.05 11.04", "H -4.92 -1.57 11.08", "O -8.10 -7.60 9.75", "C -8.62 -6.57 10.32", "O -9.28 -5.64 9.75", "C -8.35 -6.42 11.80", "C -9.42 -5.63 12.55", "H -7.37 -5.91 11.87", "H -8.20 -7.43 12.22", "H -9.15 -5.54 13.61", "H -9.52 -4.63 12.12", "H -10.39 -6.13 12.48"]}, "run_times": ["rev-vdW-DF2 relaxation of a molecule in VASP, with the learned potential PET-MAD-S choosing the steps, 2 runs (11 atoms): 170 to 171 s each on 32 vCPUs (AMD EPYC, Intel Xeon).", "single points of a molecule in VASP, in rev-vdW-DF2, optB88-vdW, BEEF-vdW (11 atoms): 216 s on 32 vCPUs (AMD EPYC).", "single points of a molecule in VASP, in r²SCAN+rVV10 (11 atoms): 245 s on 32 vCPUs (AMD EPYC).", "rev-vdW-DF2 relaxation of a molecule in VASP, with the learned potential PET-MAD-S choosing the steps (2 atoms): 160 s on 8 vCPUs (AMD EPYC).", "single points of a molecule in VASP, in rev-vdW-DF2, optB88-vdW, BEEF-vdW (2 atoms): 206 s on 8 vCPUs (AMD EPYC).", "single points of a molecule in VASP, in r²SCAN+rVV10 (2 atoms): 183 s on 8 vCPUs (AMD EPYC).", "search over packings with the learned potential PET-MAD-S and D3, 2 runs (22 to 26 atoms): 133 to 188 s each on 16 vCPUs (AMD EPYC).", "rev-vdW-DF2 relaxation in VASP, with the learned potential PET-MAD-S choosing the steps, 16 runs (12 to 48 atoms): 295 to 2,078 s each on 16 vCPUs (AMD EPYC, Intel Xeon).", "single points in VASP, in rev-vdW-DF2, optB88-vdW, BEEF-vdW, 10 runs (12 to 48 atoms): 1,005 to 4,442 s each on 16 vCPUs (AMD EPYC).", "single points in VASP, in r²SCAN+rVV10, 6 runs (12 to 48 atoms): 1,012 to 4,326 s each on 32 vCPUs (AMD EPYC, Intel Xeon).", "single points in VASP, in rev-vdW-DF2, with spin, 3 runs (22 to 48 atoms): 586 to 976 s each on 16 vCPUs (AMD EPYC).", "search over packings with the learned potential PET-MAD-S and D3 (48 atoms): 281 s on 32 vCPUs (AMD EPYC)."]}